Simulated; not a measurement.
{"property": "nucleation of a metal on a surface: a small cluster, flat against heaped", "metal": "Au", "atoms": 4, "substrate": "θ-TaN(0001), with a full layer of NH in the places of the next N", "series": ["Au clusters on θ-TaN(0001), with a full layer of NH in the places of the next N, by the number of atoms", "Clusters of 4 atoms on θ-TaN(0001), with a full layer of NH in the places of the next N, by the metal", "Clusters of 4 Au atoms, by the substrate"], "slab": "The slab was cut from the bulk crystal, with 7 atomic layers, and Ta outermost on both sides before its top was covered. The lowest 3 are held at the bulk's places. Its cell has 108 atoms. θ-TaN has the structure of WC, and isn't the usual hexagonal phase, ε. Barrier films are mostly cubic or amorphous. The full, ordered layer is an idealised ending.", "method": "Plane-wave PAW DFT, with a dipole correction, a 3×3 k-mesh and 0.15 eV of Gaussian smearing, from which the energies are extrapolated to none. PBEsol (cutoff 510 eV) chose the structures. r²SCAN+rVV10 (510 eV) and RPBE (510 eV) relaxed those again wherever they give a value, with no wider search. All are on r²SCAN+rVV10's lattice. In the DFT code each final energy had a search for lower electronic states with collinear spins, which doesn't try every magnetic order. There is no spin–orbit, zero-point or thermal term, and no vibrations were calculated. The free atom is in each method's lowest state, which needn't be the real atom's.", "search": "The learned potentials PET-MAD-S v1.6.0 and PET-OMat-S v1.0.0 (with D3) and a third one relaxed 450 random, grown and altered starts, and any that split or came within 4.3 Å of its periodic image was dropped. PBEsol at 450 eV on a 2×2 k-mesh shifted off Γ began to relax 17 of their low structures, and went on with 8, of which 4 had the full settings. A potential also chose some of the relaxations' steps, but every structure here ends on DFT's own forces (at most 0.06 eV/Å, or 0.08 in the other relaxed methods). In r²SCAN+rVV10 the lone adatom is a lower one, at another site or spin than the one that is printed, from a separate search for its diffusion in the same cell. The clusters had no such search, so that is left out of the agreement on the binding's sign.", "definitions": "A cluster is heaped if an atom sits on top of others, or stands over 1.2 Å above one and clearly further from the slab, so an upright one counts. Any other is called flat, and can be tilted, puckered or even three-dimensional. Either may be a saddle. One under which a bond of the slab has parted counts apart, as reacted. Reactions, alloying and defects weren't searched for. But for their difference, the energies are of the lower of flat and heaped, and a positive binding is a gain.", "known_errors": "This method missed our own marks against measurements. In r²SCAN+rVV10, dimers' binding on metals had a median error of 47% (0.09 eV; always guessing the measured median gives 34%), too strong in 6 of 14, with the right sign in 10 of 11 changes over 0.1 eV. Lone atoms' binding, nearly all on metals, had a median error of 26% (0.53 eV; always guessing the measured median gives 15%), too strong in 21 of 26, with the right sign in 48 of 62 changes over 0.1 eV. Whether the flat cluster of six is the lower gave the observed wetting in 50 of 59 pairs, and wrongly said 'wets' in 9 and 'does not wet' in 0, while guessing that metals alone are wetted gets 50. No nitride, silica or passivated face was among these. A search of twice the effort from another seed, on 25 random pairs of this sort, ended over 0.1 eV lower for 8 of 129 structures and as much higher for 1 (by at most 1.2 eV, or 11% of that one's binding against free atoms). It found 6 forms that the first hadn't, and missed 3. With a denser mesh (and a metal one layer thicker) or a wider sheet, the binding per atom of 12 clusters of four against free atoms moved by at most 0.09 eV (2%). Heaped less flat moved by at most 0.11 eV (10% of its mean size), but for one case whose new search missed the lowest heap, by 2.0 eV.", "doubts": ["Some of these results are doubtful; see the notes after them."], "energies_eV": {"heaped less flat, for the whole cluster (positive if flat is lower)": {"PBEsol": -0.52, "r²SCAN+rVV10": -0.49, "RPBE": -0.18}, "binding per atom, against lone adatoms": {"PBEsol": 0.86, "r²SCAN+rVV10": 0.91, "RPBE": 0.75}, "binding of the last atom, against a lone adatom": {"PBEsol": 1.18, "r²SCAN+rVV10": 1.2, "RPBE": 0.83}, "energy per atom over the bulk metal": {"PBEsol": 1.51, "r²SCAN+rVV10": 1.54, "RPBE": 0.94}, "binding per atom, against free atoms": {"PBEsol": 2.22, "r²SCAN+rVV10": 2.27, "RPBE": 1.51}, "binding against two clusters, of 2 and 2 atoms": {"PBEsol": 1.21, "r²SCAN+rVV10": 1.29, "RPBE": 1.1}}, "agreement_on_the_sign": {"heaped less flat, for the whole cluster (positive if flat is lower)": "all 3 methods agree", "binding per atom, against lone adatoms": "all 2 methods agree"}, "structures_in_PBEsol": {"surface_cell_ang": [[10.15, 0.0], [-5.07, 8.79]], "flat": {"shape": "planar", "raised_atoms": 0, "distances_between_neighbours_ang": [2.51, 2.64, 2.64, 2.65], "each_atom's_nearest_in_the_slab_ang": ["H 2.13", "H 2.39", "H 2.46, H 2.57", "H 2.44, H 2.55"], "heights_over_the_clean_slab's_highest_atom_but_H_ang": [2.91, 3.09, 3.07, 3.08], "largest_move_of_a_slab_atom_but_H_ang": 0.04, "bader_charge_e": -0.53, "atoms'_Hirshfeld_moments_muB": [0.0, 0.0, 0.0, 0.0], "moment_of_the_cell_muB": 0.0, "work_function_eV": 4.92, "binding_within_the_cluster_lifted_off_and_frozen_eV": 7.02, "binding_of_that_frozen_cluster_to_the_slab_eV": 1.35, "distance_to_its_periodic_image_ang": 5.1, "atoms_from_its_middle_ang": ["Au -1.30 -1.76 -0.13", "Au 0.49 0.17 0.06", "Au -2.10 0.75 0.03", "Au 2.91 0.83 0.04"], "nearest_slab_atoms_ang": ["H -0.68 -2.55 -1.99", "H -0.64 0.31 -2.04", "H 1.94 1.66 -2.03", "H -3.09 1.70 -2.01", "H 4.32 0.32 -2.02", "H -3.08 -1.13 -2.02", "H 1.89 -1.08 -2.02", "N -0.64 -2.64 -3.05", "N -0.65 0.30 -3.08", "N 1.90 1.76 -3.06"]}, "heaped": {"shape": "planar", "raised_atoms": 2, "distances_between_neighbours_ang": [2.52, 2.56, 2.59, 2.71], "each_atom's_nearest_in_the_slab_ang": ["H 3.86", "N 2.09, H 2.22", "H 2.44", "H 2.36, H 2.36"], "heights_over_the_clean_slab's_highest_atom_but_H_ang": [4.55, 2.1, 3.45, 2.96], "largest_move_of_a_slab_atom_but_H_ang": 0.15, "bader_charge_e": -0.27, "atoms'_Hirshfeld_moments_muB": [0.0, 0.0, 0.0, 0.0], "moment_of_the_cell_muB": 0.0, "work_function_eV": 4.5, "binding_within_the_cluster_lifted_off_and_frozen_eV": 7.01, "binding_of_that_frozen_cluster_to_the_slab_eV": 1.87, "distance_to_its_periodic_image_ang": 5.6, "atoms_from_its_middle_ang": ["Au 0.74 -1.66 1.29", "Au 1.33 -1.22 -1.17", "Au -0.36 0.40 0.18", "Au -1.71 2.47 -0.30"], "nearest_slab_atoms_ang": ["N 2.07 -1.27 -3.13", "H 3.01 -1.30 -2.62", "H -0.52 3.05 -2.25", "H -2.81 1.72 -2.25", "H -0.49 0.29 -2.25", "H -0.41 -2.70 -2.25", "H -2.93 4.58 -2.24", "N -0.44 0.22 -3.28", "N -0.43 -2.74 -3.27", "H 2.08 1.66 -2.24", "N -0.42 3.14 -3.28", "N -2.94 1.68 -3.28"]}}, "lone_adatom": {"binding_against_the_free_atom_eV": {"PBEsol": 1.36, "r²SCAN+rVV10": 1.36, "RPBE": 0.77}, "in_PBEsol": {"each_atom's_nearest_in_the_slab_ang": ["H 2.21, H 2.21, H 2.22"], "heights_over_the_clean_slab's_highest_atom_but_H_ang": [2.7], "largest_move_of_a_slab_atom_but_H_ang": 0.03, "bader_charge_e": -0.5, "atoms'_Hirshfeld_moments_muB": [0.0], "moment_of_the_cell_muB": 0.0, "work_function_eV": 4.64}}, "free_atom's_unpaired_electrons": {"PBEsol": 1.0, "r²SCAN+rVV10": 1.0, "RPBE": 1.0}, "bulk_metal_cohesive_energy_eV": {"PBEsol": 3.73, "r²SCAN+rVV10": 3.82, "RPBE": 2.46}, "clean_slab_in_PBEsol": {"work_function_eV": 2.85}, "other_runs": "Those of the lone adatom, the clean slab and the other references are in this pair's record of two atoms, and each smaller cluster's in its own.", "notes_on_the_results": {"doubts": ["The lone adatom is only metastable. A separate search found one that stretches or opens a bond of the surface, and is more strongly bound by 0.68 eV in r²SCAN+rVV10 (33% of its binding) and 0.29 eV in RPBE (27% of its binding).", "With 4 Au a learned potential gave a lower structure that came too near its periodic image, such as an endless chain, so a larger cell may hold a lower and longer shape.", "The program questioned the state or energy of the flat cluster of 3 in r²SCAN+rVV10 (unconfirmed_state), the heaped cluster of 3 in r²SCAN+rVV10 (lower_energy_magnetic_state, unconfirmed_state), the flat cluster in r²SCAN+rVV10 (lower_energy_magnetic_state, unconfirmed_state), the heaped cluster in r²SCAN+rVV10 (lower_energy_magnetic_state) and the clean slab in r²SCAN+rVV10 (lower_energy_magnetic_state).", "The clean slab is magnetic in r²SCAN+rVV10, which may be an artefact, and the energies there include whatever of that magnetism the metal quenches."]}, "run_times": ["relaxations with a learned potential, and not DFT, 5 runs (112 atoms): 1 to 20 s each on one shared H100.", "search for a cluster's structures on the learned potential PET-MAD-S v1.6.0 (112 atoms): 493 s on 8 vCPUs (AMD EPYC).", "search for a cluster's structures on the learned potential PET-OMat-S v1.0.0 (112 atoms): 430 s on 8 vCPUs (AMD EPYC).", "PBEsol points of a first look at a cluster, in the DFT code, 6 runs (112 atoms): 86 to 224 s each on 8 vCPUs (AMD EPYC, Intel Xeon).", "PBEsol points of a first look at a cluster (first steps chosen on PET-MAD-S v1.6.0, corrected to them), in the DFT code, 6 runs (112 atoms): 120 to 225 s each on 8 vCPUs (AMD EPYC, AMD EPYC 9755, Intel Xeon).", "PBEsol points of a first look at a cluster (first steps chosen on PET-OMat-S v1.0.0, corrected to them), in the DFT code, 5 runs (112 atoms): 136 to 285 s each on 8 vCPUs (AMD EPYC, Intel Xeon).", "PBEsol points that relax a cluster (first steps chosen on PET-OMat-S v1.0.0, corrected to them), in the DFT code (112 atoms): 144 s on 8 vCPUs (AMD EPYC).", "PBEsol points that relax a cluster, with the search for lower states (first steps chosen on PET-MAD-S v1.6.0, corrected to them), in the DFT code, 4 runs (112 atoms): 666 to 1,374 s each on 32 vCPUs (AMD EPYC 9755, Intel Xeon).", "r²SCAN+rVV10 points that relax a cluster, with the search for lower states (first steps chosen on PET-MAD-S v1.6.0, corrected to them), in the DFT code, 2 runs (112 atoms): 5,155 to 6,520 s each on 32 vCPUs (AMD EPYC, Intel Xeon).", "RPBE points that relax a cluster, with the search for lower states (first steps chosen on PET-MAD-S v1.6.0, corrected to them), in the DFT code, 2 runs (112 atoms): 1,190 to 2,693 s each on 32 vCPUs (Intel Xeon).", "PBEsol single points of a cluster lifted off its slab, with the search for lower states, in the DFT code, 2 runs (4 atoms): 11 to 13 s each on 8 vCPUs (AMD EPYC)."]}